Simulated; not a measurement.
{"formula": "Na2HAt", "space_group": "P4/nmm", "property": "orbital make-up of the electronic states", "method": {"name": "r²SCAN, with Löwdin's projections of the states", "program": "our DFT code", "known_error": "In our tests on 61 crystals, our DFT code and VASP agreed within 0.05 eV on a centre and 1 point on a share nine times in ten, but another choice of orbitals often changes a share by 10 to 60% of itself, and typically moves a centre by 0.1 eV, or by 0.3 for an early metal's d and 0.7 for a metal's p."}, "notes": ["Our DFT code projects the states on free atoms' orbitals, made orthogonal by Löwdin's method, and our own script averages over energy, so counts and shares are approximate.", "A shell's centre is the mean energy of the middle 80% of its filled states, over all its element's atoms, and its marks are the means around their 10% and 90% points. Its count includes its share of the bonds, so a formally empty shell has one too.", "Energies are from the valence-band top, and states are counted down to −12 eV, or −17 for At 6p. A shell may have gaps between its marks, so its centre is a mean and needn't be a level. Weight in a distant band can pull a mark far out, and the centre too.", "The shares of the highest filled and the lowest empty state are means over any states that are degenerate with them. Those within 0.3 eV can differ, since a flatter band nearby can outweigh that state.", "These states are calculated without spin–orbit coupling, which would split At 6p.", "The remaining notes are on the crystal's structure and ground state.", "Nearly all the compounds of At from which the hull is built are copies of like elements' compounds, so a missing competing phase is likelier than usual.", "Spin–orbit coupling, left out unless a result names it, is strong in At. In our r²SCAN tests it raised four astatides' formation energies by 0.2 eV per At atom, lowered KAtF₄'s by as much, and narrowed the astatides' gaps by up to 0.9 eV.", "The gap in r²SCAN is typically 20 to 30% too narrow, by our tests.", "With spin–orbit coupling a gap in r²SCAN is usually too narrow, so it needn't be nearer the real one than the gap without."], "caution": "Some of these results are doubtful; see the notes after them.", "structure": {"origin_choice": 2, "cell": {"a": 4.625, "c": 9.348}, "sites": [["Na", "2a", 0.75, 0.25, 0], ["Na", "2c", 0.25, 0.25, 0.3191], ["H", "2c", 0.25, 0.25, 0.0738], ["At", "2c", 0.25, 0.25, 0.6786]], "relaxed_in": "r²SCAN", "starting_structure": "a guess, made by putting other elements into another crystal's structure, with its cell estimated from like compounds, by learned potentials and a fit to DFT's volumes"}, "values": {"filled_shells": {"H 1s": {"electrons_per_atom": 1.6, "centre_eV": -0.75, "lower_mark_eV": -2.3, "upper_mark_eV": -0.2}, "At 6p": {"electrons_per_atom": 5.7, "centre_eV": -1.32, "lower_mark_eV": -2.4, "upper_mark_eV": -0.4}}, "shares_within_0.3_eV_of_the_valence_band_top_percent": {"H 1s": 53, "At 6p": 42, "the rest": 4}, "shares_within_0.3_eV_of_the_conduction_band_bottom_percent": {"H 1s": 7, "At 6p": 5, "the rest": 88}, "shares_of_the_highest_filled_state_percent": {"At 6p": 74, "H 1s": 22, "the rest": 4}, "shares_of_the_lowest_empty_state_percent": {"H 1s": 9, "At 6p": 2, "the rest": 88}}, "ground_state": {"method": "r²SCAN", "program": "our DFT code", "energy_above_hull_meV_per_atom": 20, "magnetic_order": "none"}, "notes_on_the_results": {"notes": ["The rest of the states lies in shells that aren't named, such as most elements' outer s, or in no orbital, as between the atoms. At the conduction-band bottom it is so large that the named shells are a poor description. Most metals' empty p shells aren't projected on, so their neighbours' counts and shares take in part of that weight."]}, "run_times": {"this_property": ["Our DFT code, r²SCAN single point with density of states (8 atoms, 108 k-points, 864-point k-mesh for the density of states): 17 s on 16 vCPUs (Intel Xeon)."]}}